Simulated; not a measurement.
{"property": "local vibrational modes of a defect", "host": "monoclinic HfO₂", "formula": "HfO2", "defect": "C on a site of O paired with Sn on a site of Hf", "symbol": "C_O–Sn_Hf", "charge": "+2", "space_group_of_the_host": "P2_1/c", "series": ["Local modes of C on a site of O paired with another defect, in monoclinic HfO₂", "Local modes of C_O–Sn_Hf in monoclinic HfO₂, by charge", "Local modes of C_O–Sn_Hf(+2) across hosts"], "method": "Every value is calculated by DFT, and not measured, in the plane-wave PAW program VASP 6.6.1, and is in the meta-GGA r²SCAN unless it's under another method's name. The cell has 96 sites, on the lattice of r²SCAN in our DFT code, with one mean-value k-point, a cutoff of 500 eV and the PAW files C_GW_new, Hf_sv_GW, O_GW_new and Sn_d. Its charge has a uniform background, and its forces no correction for that. Each run began with a rough one in PBEsol, from neutral atoms, whose mismatch in charge can set off a BRMIX warning there. The form and spin that it starts from were the lowest at this charge in HSE06, in a search of many sites, shapes and spins in our DFT code, on an earlier build, in which this charge is stable for some Fermi levels. That leaves out states whose carrier spreads into the host's bands. Such a search misses a lower form in about 4% of cases. r²SCAN relaxed that start, and moved the light atom (C#1) by ±0.02 Å along three axes. The other force constants began as the perfect supercell's in r²SCAN, with guessed springs for new bonds. Those that a local mode needs were then calculated, by further moves along it, until at least 95% of it lay along calculated moves. That analysis is by our own code. To compare methods, the screened hybrid HSE06 and the GGAs PBEsol and RPBE were each set to relax the defect in that cell, and to move it there along the highest of those modes, up to three (only the highest of a degenerate set), allowing for a small change in their shape. All keep that one lattice. Each method's own would change its values. There is no dispersion term, spin–orbit coupling, temperature or zero-point expansion of the lattice.", "lab_check": "For modes of heavier atoms, r²SCAN passed a check against 45 measured lines in semiconductors, with none in an oxide. It found no mode for one. Its harmonic values of the rest were 2.0% off on average and 9% at worst, and its changes between defects in one host were 8% off, with the right sign in 269 of the 270 that were over 3%. HSE06 was about 2% off, and PBEsol and RPBE 3 to 4% too low. Over both H and heavier atoms, 45 isotope shifts were 4.6% off. Most of the measured lines were read in abstracts, reviews and tables, and no mode in a gap of the host's bands was among them.", "known_error": "In 95 defects in oxides, nitrides and other crystals with wide gaps, a cell of about twice this size changed local modes by 0.5% on average and 2.6% at most, but for one that relaxed otherwise. A 2×2×2 k-mesh changed those of about 120 defects by 0.2% on average and 3% at most. Harder PAW files at 950 eV changed 115 defects' modes by 0.5% on average and 7% at most. Moving every atom changed three defects' by at most 0.2%. A mode near a band's edge can count as local in one cell and not in another, and one can be missed if it's weakly localised, above all in a gap, or if it lies mostly on a displaced neighbour. Under 1,000 cm⁻¹ HSE06's values, which come from its forces, are now and then rough. ", "definitions": "A local mode here lies outside the perfect crystal's phonon bands (over 1% above their top, or in a gap and 2.5% clear of them), and has at least 30% of its kinetic energy on the light atoms and their neighbours. The defect's other atoms may have modes of their own, which are given apart, and only where they were calculated and lie over 2% above the bands. The point group is that of the atoms within about 3 Å of the defect, to 0.05 Å. Modes that it makes degenerate are given as one, at their mean, since the cell's shape and its k-points can split them, and can lower the point group too. Wavenumbers are harmonic unless they're called anharmonic, and are for each element's commonest isotope. Whether a mode shows in infrared absorption or Raman scattering isn't calculated. A light atom's force constants and own wavenumbers are with every other atom held, along its three principal axes, and aren't lines of a spectrum. Its quartiles are those of the wavenumbers among which its kinetic energy along that axis is shared once all atoms move. Inside the host's bands these are rough, since they rest mostly on the perfect crystal's force constants, and are no sharp lines. A small v is a vacancy.", "structure_in_r²SCAN": {"shape": "One Sn lies between the sites, with 2 O at 2.03 to 2.12 Å and 1 C at 2.08 Å. One C lies between the sites, with 3 O at 1.39 to 1.45 Å, 1 Sn at 2.08 Å and 1 Hf at 2.71 Å. A 3-fold site of O is empty, 1.15 Å from the Sn and 2.47 Å from the C. A 7-fold site of Hf is empty, 1.26 Å from the Sn and 1.04 Å from the C. The two empty sites are 2.05 Å apart. Those two atoms are 2.08 Å apart.", "point_group": "C1", "atoms_Å": {"C#1": "0.000 0.000 0.000", "O#2": "0.648 0.851 -0.886", "O#3": "0.668 0.011 1.276", "O#4": "-1.352 0.355 0.379", "Sn#5": "0.367 -1.998 -0.466", "Hf#6": "-0.667 1.400 2.221"}, "largest_force_left_eV/Å": 0.008}, "electrons_in_r²SCAN": {"net_spin_μB": 0, "least_gap_within_one_spin_at_the_k_point_eV": 3.15, "energies_of_other_net_spins_above_it_unrelaxed_eV": {"2 μB": 3.04}}, "top_of_the_host's_phonon_bands_in_r²SCAN": "820 cm⁻¹, from the force constants of a perfect cell of 144 sites. Those lack the long-range field of the longest longitudinal optical waves, which may lie higher, or in a gap. Without that field a gap among the optical bands can also close, and a mode in it then isn't listed.", "local_modes": [{"r²SCAN_wavenumber_cm⁻¹": 1118, "degeneracy": 1, "lies": "36% above the host's phonon bands", "shares_of_its_kinetic_energy": {"C#1": 0.77, "O#2": 0.15, "O#4": 0.04, "O#3": 0.03}, "moves_for_a_longest_of_1": {"C#1": "-0.04 0.99 0.10", "O#2": "-0.14 -0.32 0.15", "O#3": "-0.04 -0.11 -0.14", "O#4": "0.12 -0.15 -0.04"}, "changes_of_bonds_with_those_moves": {"C#1–O#2": -0.88, "C#1–O#3": -0.22, "C#1–O#4": -0.47, "C#1–Sn#5": 1.02, "C#1–Hf#6": -0.61}, "isotopes_in_r²SCAN": [{"change": "¹³C in place of ¹²C at C#1", "wavenumber_cm⁻¹": 1085, "shift_cm⁻¹": -33.1}, {"change": "¹⁸O in place of ¹⁶O at O#2", "wavenumber_cm⁻¹": 1110, "shift_cm⁻¹": -8.5}], "by_method_cm⁻¹": {"r²SCAN": 1118, "HSE06": 1148, "PBEsol": 1080, "RPBE": 1089}, "methods'_range_as_%_of_their_mean": 6.1}, {"r²SCAN_wavenumber_cm⁻¹": 938, "degeneracy": 1, "lies": "14% above the host's phonon bands", "shares_of_its_kinetic_energy": {"C#1": 0.65, "O#2": 0.19, "O#3": 0.06, "O#4": 0.03}, "moves_for_a_longest_of_1": {"C#1": "-0.45 0.04 0.89", "O#2": "0.22 0.30 -0.30", "O#3": "0.07 -0.13 -0.22", "O#4": "0.06 -0.07 -0.16"}, "changes_of_bonds_with_those_moves": {"C#1–O#2": 1.23, "C#1–O#3": -0.75, "C#1–O#4": -0.78, "C#1–Sn#5": 0.33, "C#1–Hf#6": -0.87}, "isotopes_in_r²SCAN": [{"change": "¹³C in place of ¹²C at C#1", "wavenumber_cm⁻¹": 915, "shift_cm⁻¹": -23.4}, {"change": "¹⁸O in place of ¹⁶O at O#2", "wavenumber_cm⁻¹": 929, "shift_cm⁻¹": -9.9}], "by_method_cm⁻¹": {"r²SCAN": 938, "HSE06": 1007, "PBEsol": 942, "RPBE": 917}, "methods'_range_as_%_of_their_mean": 9.5}, {"r²SCAN_wavenumber_cm⁻¹": 878, "degeneracy": 1, "lies": "7% above the host's phonon bands", "shares_of_its_kinetic_energy": {"C#1": 0.61, "O#3": 0.2, "O#2": 0.07, "O#4": 0.04}, "moves_for_a_longest_of_1": {"C#1": "-0.86 0.13 -0.49", "O#2": "0.29 0.08 0.02", "O#3": "0.33 0.05 0.36", "O#4": "0.17 -0.12 0.09"}, "changes_of_bonds_with_those_moves": {"C#1–O#2": 0.18, "C#1–O#3": 1.3, "C#1–O#4": -0.87, "C#1–Sn#5": 0.18, "C#1–Hf#6": 0.13}, "isotopes_in_r²SCAN": [{"change": "¹³C in place of ¹²C at C#1", "wavenumber_cm⁻¹": 857, "shift_cm⁻¹": -20.5}, {"change": "¹⁸O in place of ¹⁶O at O#3", "wavenumber_cm⁻¹": 869, "shift_cm⁻¹": -8.8}], "by_method_cm⁻¹": {"r²SCAN": 878, "HSE06": 953, "PBEsol": 887, "RPBE": 857}, "methods'_range_as_%_of_their_mean": 10.8}], "light_atoms_in_r²SCAN": [{"atom": "C#1", "neighbours_Å": {"O#2": 1.389, "O#3": 1.441, "O#4": 1.449, "Sn#5": 2.084, "Hf#6": 2.709}, "principal_axes": [{"axis": "0.14 -0.97 -0.18", "force_constant_eV/Å²": 46.3, "own_wavenumber_cm⁻¹": 1024, "quartiles_cm⁻¹": [1120, 1120, 1120]}, {"axis": "-0.36 -0.22 0.91", "force_constant_eV/Å²": 28.3, "own_wavenumber_cm⁻¹": 801, "quartiles_cm⁻¹": [520, 940, 940]}, {"axis": "0.92 0.06 0.38", "force_constant_eV/Å²": 24.4, "own_wavenumber_cm⁻¹": 744, "quartiles_cm⁻¹": [480, 880, 880]}]}], "bonds_by_method_Å": {"mean from C#1 to O#2 and O#3": {"r²SCAN": 1.415, "HSE06": 1.406, "PBEsol": 1.413, "RPBE": 1.42}}, "host_crystal": {"primitive_cell_Å": ["5.1136 0.0000 -0.0068", "0.0000 5.1816 0.0000", "-0.8647 0.0000 5.2237"], "supercell_matrices": {"96 sites": [[0, 0, -2], [2, 0, 1], [-1, -2, 0]]}}, "run_times": ["r²SCAN relaxation, force constants and local modes, in VASP, in the small cell (96 atoms): 5,648 s on 16 vCPUs (Intel Xeon).", "HSE06 relaxation and displacements, in VASP, in the small cell (96 atoms): 8,740 s on 32 vCPUs (Intel Xeon).", "PBEsol relaxation and displacements, in VASP, in the small cell (96 atoms): 1,861 s on 16 vCPUs (AMD EPYC).", "RPBE relaxation and displacements, in VASP, in the small cell (96 atoms): 1,734 s on 16 vCPUs (AMD EPYC).", "r²SCAN single point at another spin, in VASP, in the small cell (96 atoms): 237 s on 32 vCPUs (AMD EPYC)."]}